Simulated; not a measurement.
{"property": "the segregation of a surface solute to a step, and its effect on the step's energy", "crystal": "bcc W", "terrace": "(110)", "step": "the step along [1-11]", "guest": "Ag", "series": ["Solutes at the step along [1-11] on W(110), by the guest", "Ag as a solute at steps, by the surface and its step"], "method": "Plane-wave PAW DFT in VASP 6.6.1, in r²SCAN+rVV10, PBEsol and RPBE, with the datasets Ag and W_sv (made for PBE), a cutoff of 400 eV and 0.3 eV of first-order Methfessel–Paxton smearing, from which the energies are extrapolated to none. In rVV10, b is 11.95. PBEsol relaxed the atoms, keeping their symmetry, until no force passed 0.017 eV/Å, with rough real-space projectors and 8 k-points in the whole zone. Each method's energy is a single point on that structure, stretched to the method's own bulk lattice, on 18 k-points in PBEsol and as dense a mesh in the others. The runs have no spin. There is no spin–orbit, zero-point or thermal term. No reconstruction was tried, though some real faces and edges have one. The slab is a (5 4 -1) vicinal face of 69 atoms, about 5 layers thick with its lowest 33 atoms held, whose terraces are 11.6 Å wide. It has one guest in each 8.2 Å along the steps. All sites share that cell and k-mesh, and the single points have a dipole correction.", "definitions": "The guest took the place of one W atom in the top layer: in the terrace's middle, in the step's edge, or in its foot, which is the lower terrace's first bare row. It was also added against the step, where the next row would begin, and in each sort of hollow in the terrace's middle. Those slabs have one more W atom, which is counted at the bulk metal's energy, as if it came from a kink. Deeper sites, kinks and pairs of guests weren't tried, and any of them may lie lower. The binding is the lowest energy in the terrace's middle less the lowest at the step, so a positive one means that the guest gathers at steps. The ratio of occupancies is the Boltzmann factor of that alone, for dilute guests in equilibrium. The change in the step's energy is for moving one guest from the terraces to each 8.2 Å of step. Distances are PBEsol's, with the edge and the terrace's plane taken at the unrelaxed sites, and neighbours' coordinates are along the step, across it towards the lower terrace, and up from the terrace. A change in the work function is from the clean slab's, is converged only to about 0.04 eV, and is left out where a run's density hadn't settled enough for that.", "known_errors": "This method missed our check against 30 observations of whether a guest gathers at steps, which asked it to beat always guessing steps. The sign of r²SCAN+rVV10's binding was right in 27 of the 29 that it was run on, and PBEsol's and RPBE's in 28 of 30, exactly as many as by that guess. Every wrong sign was that of a binding within about 0.06 eV of zero, and r²SCAN+rVV10's for Fe in Pt compared unlike magnetic states. The test is weak: only two of the observed guests stay on terraces, several were seen as rows and not as single atoms, and it doesn't test the binding's size. Those counts are for our usual k-mesh. On a denser one, r²SCAN+rVV10's binding of S on Cu(100) goes from just under zero to 0.02 eV, which makes that sign wrong too. The cell's size is the largest numerical error that we found. In PBEsol tests of guests on Cu, Mo and Ru, terraces about 1.5 times as wide moved the binding by 0.01 to 0.12 eV, which is 5 to 40% of those over 0.1 eV. From five to seven layers, that of Cu in Mo ranged from 0.30 to 0.35 eV. From five to eight, that of In in Cu fell from 0.13 to 0.09 eV, though on a denser k-mesh only from 0.11 to 0.10. Denser meshes moved four guests' bindings by at most 0.02 eV (17%), but that of S on a thinner slab of Cu(100) from 0.03 to 0.06 eV. For 40 guests on Cu and Ag that we chose for their sensitivity to the mesh, one 1.4 times as dense each way as our usual one moved the bindings by a median of 0.03 eV and by at most 0.05 eV, and those over 0.1 eV by 4 to 30%. On Al, a mesh 1.7 times as dense each way as our usual one moved them by up to 0.05 eV, which took that of Ag from 0.25 to 0.20 eV (20%). Relaxing in each method moved those of In and O on Cu, which have no spin, by under 0.01 eV (5%). In r²SCAN+rVV10 it lowered that of Mo in Cu, whose moment differs between methods, by 0.03 eV (19%). Randomly moved starts found no lower site in four cases.", "binding_to_the_step_eV": {"r²SCAN+rVV10": 0.4, "PBEsol": 0.43, "RPBE": 0.26}, "agreement": "The methods agree on its sign, and their range is 45% of their mean.", "energies_relative_to_that_in_the_terrace_eV": {"in the edge": {"r²SCAN+rVV10": -0.54, "PBEsol": -0.5, "RPBE": -0.51}, "in the foot": {"r²SCAN+rVV10": 0.95, "PBEsol": 0.88, "RPBE": 0.92}, "added against the step": {"r²SCAN+rVV10": -0.95, "PBEsol": -0.86, "RPBE": -0.98}, "added on the terrace": {"r²SCAN+rVV10": -0.56, "PBEsol": -0.43, "RPBE": -0.71}}, "lowest_at_the_step": {"r²SCAN+rVV10": "added against the step", "PBEsol": "added against the step", "RPBE": "added against the step"}, "check_of_the_k_mesh": "On the relaxations' mesh, which is about 1.5 times as coarse each way, PBEsol's binding changes by +8 meV (2%), and its energies relative to the terrace by up to 39 meV. The values' own mesh usually errs by much less.", "log10_of_the_ratio_of_the_best_step_site's_occupancy_to_the_best_terrace_site's": {"25 °C": {"r²SCAN+rVV10": 6.7, "PBEsol": 7.2, "RPBE": 4.5}, "200 °C": {"r²SCAN+rVV10": 4.2, "PBEsol": 4.6, "RPBE": 2.8}, "400 °C": {"r²SCAN+rVV10": 3.0, "PBEsol": 3.2, "RPBE": 2.0}}, "change_in_the_step's_energy_at_this_coverage_meV_per_ang": {"r²SCAN+rVV10": -48, "PBEsol": -52, "RPBE": -32}, "clean_step_energy_from_thicker_slabs_meV_per_ang": {"r²SCAN+rVV10": 220, "PBEsol": 209, "RPBE": 180}, "sites": [{"site": 1, "place": "in the terrace", "nearest_atoms": "6 W of the terrace at 2.81 to 3.15 Å and 3 W beneath the surface at 2.97 to 3.35 Å", "above_the_terrace's_plane_ang": 0.29, "energy_relative_to_that_in_the_terrace_eV": {"r²SCAN+rVV10": 0.0, "PBEsol": 0.0, "RPBE": 0.0}, "change_in_the_work_function_eV": {"PBEsol": 0.02}, "neighbours_from_the_guest_ang": ["W -0.93 -2.62 -0.39", "W 0.99 2.60 -0.40", "W -2.80 -0.01 -0.37", "W 2.80 0.06 -0.38", "W 0.91 -1.26 -2.53", "W -0.90 1.29 -2.54", "W -1.77 2.53 -0.40", "W 1.83 -2.54 -0.38", "W -1.81 -1.27 -2.52", "W 1.83 1.30 -2.53"]}, {"site": 2, "place": "in the edge", "nearest_atoms": "2 W of the edge at 2.78 to 2.88 Å, 2 W beneath the surface at 2.80 to 3.31 Å, 2 W of the foot at 2.86 to 3.11 Å and 2 W of the terrace at 2.87 to 3.15 Å", "beyond_the_edge_ang": 0.02, "above_the_edge_ang": 0.09, "energy_relative_to_that_in_the_terrace_eV": {"r²SCAN+rVV10": -0.54, "PBEsol": -0.5, "RPBE": -0.51}, "change_in_the_work_function_eV": {"PBEsol": -0.03}, "neighbours_from_the_guest_ang": ["W 2.77 -0.13 -0.26", "W 0.78 -1.32 -2.34", "W -1.08 1.32 -2.30", "W -1.03 -2.67 -0.20", "W -2.86 -0.18 -0.26", "W 1.68 1.27 -2.29", "W 1.72 -2.63 -0.20", "W -1.94 -1.31 -2.34"]}, {"site": 3, "place": "in the foot", "nearest_atoms": "2 W of the terrace at 2.69 to 2.91 Å, 2 W of the edge at 2.72 to 2.88 Å, 2 W of the foot at 2.73 to 2.89 Å and 2 W beneath the surface at 2.94 to 2.98 Å", "beyond_the_edge_ang": 1.58, "above_the_edge_ang": -1.79, "energy_relative_to_that_in_the_terrace_eV": {"r²SCAN+rVV10": 0.95, "PBEsol": 0.88, "RPBE": 0.92}, "change_in_the_work_function_eV": {"PBEsol": 0.0}, "neighbours_from_the_guest_ang": ["W 1.12 2.38 -0.55", "W 1.20 -1.80 1.65", "W -2.68 -0.27 -0.44", "W -1.65 -1.71 1.62", "W 2.85 -0.27 -0.40", "W -1.67 2.32 -0.53", "W -0.79 1.00 -2.65", "W -0.76 -2.84 -0.46", "W 1.03 -1.56 -2.67", "W 1.93 1.00 -2.65"]}, {"site": 4, "place": "added against the step", "nearest_atoms": "2 W of the foot at 2.69 to 3.12 Å, 2 W of the terrace at 2.83 to 3.17 Å and 2 W of the edge at 2.85 to 3.19 Å", "beyond_the_edge_ang": 2.54, "above_the_edge_ang": -0.01, "energy_relative_to_that_in_the_terrace_eV": {"r²SCAN+rVV10": -0.95, "PBEsol": -0.86, "RPBE": -0.98}, "change_in_the_work_function_eV": {"PBEsol": -0.09}, "neighbours_from_the_guest_ang": ["W 0.86 -1.25 -2.22", "W -0.98 1.36 -2.29", "W -0.94 -2.69 -0.13", "W -1.90 -1.21 -2.16", "W 1.76 1.33 -2.27", "W 1.81 -2.63 -0.14"]}, {"site": 5, "place": "added on the terrace", "nearest_atoms": "3 W of the terrace at 2.72 to 2.88 Å", "above_the_terrace's_plane_ang": 2.09, "energy_relative_to_that_in_the_terrace_eV": {"r²SCAN+rVV10": -0.56, "PBEsol": -0.43, "RPBE": -0.71}, "change_in_the_work_function_eV": {"PBEsol": -0.33}, "neighbours_from_the_guest_ang": ["W -1.18 1.14 -2.16", "W 0.71 -1.49 -2.17", "W 1.59 1.12 -2.13", "W -2.04 -1.46 -2.14"]}], "clean_slab_in_PBEsol": {"work_function_eV": 4.7, "atom_of_the_terrace": {"neighbours_within_3.3_ang": 10, "filled_d_states'_centre_relative_to_the_Fermi_level_eV": -2.42}, "atom_of_the_foot": {"neighbours_within_3.3_ang": 12, "filled_d_states'_centre_relative_to_the_Fermi_level_eV": -2.63}, "atom_of_the_edge": {"neighbours_within_3.3_ang": 8, "filled_d_states'_centre_relative_to_the_Fermi_level_eV": -2.23}}, "bulk_lattices_ang": {"r²SCAN+rVV10": {"a": 3.168}, "PBEsol": {"a": 3.156}, "RPBE": {"a": 3.198}}, "doubts": ["Some of these results are doubtful; see the notes after them."], "notes_on_the_results": {"doubts": ["The single points leave forces of up to 0.44 eV/Å in RPBE, so relaxing further in that method would change the energy more than usual."]}, "run_times": ["r²SCAN+rVV10 fit of a bulk lattice, in VASP (1 atoms): 93 s on 16 vCPUs (AMD EPYC).", "PBEsol fit of a bulk lattice, in VASP (1 atoms): 35 s on 16 vCPUs (AMD EPYC).", "RPBE fit of a bulk lattice, in VASP (1 atoms): 32 s on 16 vCPUs (AMD EPYC).", "PBEsol relaxation of a slab, in VASP (23 atoms): 814 s on 16 vCPUs (AMD EPYC).", "PBEsol relaxation of a slab, in VASP, 5 runs (69 to 70 atoms): 1,374 to 1,979 s each on 32 vCPUs (AMD EPYC).", "PBEsol single point of a slab, in VASP, 7 runs (69 to 70 atoms): 741 to 1,494 s each on 32 vCPUs (AMD EPYC, Intel Xeon).", "r²SCAN+rVV10 single point of a slab, in VASP, 5 runs (69 to 70 atoms): 1,139 to 2,366 s each on 32 vCPUs (AMD EPYC).", "RPBE single point of a slab, in VASP, 5 runs (69 to 70 atoms): 1,045 to 1,517 s each on 32 vCPUs (AMD EPYC, Intel Xeon)."]}